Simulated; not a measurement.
{"title": "Diffusion of Li through ZrSi₂, as an interstitial", "series": ["Guests in ZrSi₂, between the sites", "Li in silicides, between the sites"], "method": "Plane-wave PAW DFT in our DFT code, in a neutral periodic cell of the ideal crystal, of fixed size, at 0 K, with no zero-point energy or spin–orbit coupling. The learned potential PET-MAD-S 1.6 proposed starting structures, and gives none of the values. r²SCAN relaxed them with quicker settings: a 2×2×2 k-mesh, a smearing of 0.2 eV, coarser grids, larger cores for a host's late metals, and plane waves that fade out around 390 eV. r²SCAN's energies are single points at those structures, on a 5×5×5 mesh (interpolated from a coarser one) with that cutoff at 390 eV and a search for lower electronic and magnetic states, and are extrapolated from a smearing of 0.1 eV to none. PBEsol, RPBE and optB86b-vdW gave single points on the coarse mesh, with spin only where r²SCAN has moments and with those structures stretched to each one's own lattice, and take r²SCAN's correction for the mesh.", "search": "The potential found 10 forms and tried 51 paths between them. r²SCAN then made 13 relaxations, screened the saddles that could matter by single points, and made 8 climbing-image elastic bands, from bent starts. No saddle's vibrations were calculated. The search lets the guest push out a host atom that stays near, but adds no other defect to the ideal crystal. This is diffusion through the perfect lattice, while in a real film grain boundaries are often much faster.", "definitions": "The migration barrier is the highest saddle of the lowest path found on which the guest can travel without end, over the defect's lowest form. The highest saddle over the guest's own element is the solution energy plus the barrier. The guest comes from body-centred cubic Li. A relaxation volume is by how much the defect would swell the crystal at a fixed shape (which the bulk modulus also assumes), and directions are on the conventional cell's three axes.", "known_errors": "Interstitials' barriers in compounds haven't been checked against measurements. In tests, a final mesh 1.6 times as dense moved 9 barriers by 0.01 eV on average (0.4% of their size, and 0.03 eV at most), and 21 vacancies' formation energies by 0.03 eV on average (1.4% of their size, and 0.13 eV at most). Cells of twice the size moved 14 barriers by 0.09 eV on average (3.0% of their size, and 0.39 eV at most), and 12 vacancies' formation energies by 0.07 eV on average (2.3% of their size, and 0.29 eV at most). VASP in our DFT code's place moved 7 barriers by 0.01 eV on average (0.3% of their size, and 0.02 eV at most), and 4 vacancies' formation energies by 0.01 eV on average (0.3% of their size, and 0.02 eV at most). The search can miss a lower path or form. Of 53 routes that a test searched again, twice as hard and with other potentials, 4 ended with a saddle or a resting form over 0.1 eV lower, and 2 with one that much higher, by up to 23% of the barrier. ", "host": {"name": "ZrSi₂", "structure": "ZrSi₂ type (C49)", "space_group": "Cmcm (63)", "r²SCAN lattice constants, Å": [3.688, 14.868, 3.666], "r²SCAN bulk modulus, GPa": 133, "supercell": "120 sites, at least 13.93 Å from their images", "formation energy, eV per atom": {"r²SCAN": -0.66, "PBEsol": -0.76, "RPBE": -0.63, "optB86b-vdW": -0.67}, "r²SCAN mean Bader charges, e": {"Zr": 1.44, "Si": -0.72}, "r²SCAN chemical potentials, in eV from the pure elements'": {"Zr-rich (where Si vacancies cost nothing)": {"Zr": -0.4, "Si": -0.79}, "Si-rich": {"Zr": -1.99, "Si": 0.0}}}, "values": {"migration barrier, eV": {"r²SCAN": 2.01, "PBEsol": 2.03, "RPBE": 1.91, "optB86b-vdW": 2.07}, "solution energy, eV": {"r²SCAN": 0.85, "PBEsol": 0.9, "RPBE": 0.9, "optB86b-vdW": 0.86}, "highest saddle over the guest's own element, eV": {"r²SCAN": 2.85, "PBEsol": 2.94, "RPBE": 2.82, "optB86b-vdW": 2.93}, "directions": "That barrier is for travel within the (0 1 0) plane or any equivalent.", "migration barrier in all three dimensions (an upper bound), eV": {"r²SCAN": 3.93, "PBEsol": 3.85, "RPBE": 3.74, "optB86b-vdW": 3.74}, "agreement": "r²SCAN, PBEsol, RPBE and optB86b-vdW put the migration barrier from 1.91 to 2.07 eV, a spread of 8% of r²SCAN's value."}, "rates": {"about": "Each is log₁₀ of a rate in s⁻¹, as ν exp(−E/kT) with that functional's energy. ν is 8.4 THz, the frequency in a sine-shaped well of the limiting hop's r²SCAN height, length and mass. That leaves out the entropy and the number of equivalent hops, which can add two or more decades, and an error of 0.1 eV is 0.75 decades at 400 °C.", "one interstitial's passages over the highest saddle": {"100 °C": {"r²SCAN": -14.2, "PBEsol": -14.6, "RPBE": -12.9, "optB86b-vdW": -15.0}, "400 °C": {"r²SCAN": -2.1, "PBEsol": -2.3, "RPBE": -1.4, "optB86b-vdW": -2.6}, "800 °C": {"r²SCAN": 3.5, "PBEsol": 3.4, "RPBE": 3.9, "optB86b-vdW": 3.2}}}, "the lowest form, in r²SCAN": {"form": "The guest lies off the sites, 1.99 Å from the nearest.", "guest's nearest atoms' distances, Å": {"Si": [2.22, 2.25, 2.25, 2.26, 2.26], "Zr": [2.85, 2.86, 2.86, 2.86]}, "guest's Bader charge, e": 0.78, "guest's Bader volume, Å³": 2.5, "guest's moment, μB": 0.0, "relaxation volume, Å³": 9.7, "atoms around the guest (x y z from it, Å)": "Si 0.00 -2.22 0.00; Si 0.00 1.01 -2.01; Si 0.00 1.01 2.01; Si 2.02 1.02 0.00; Si -2.02 1.02 0.00; Zr 1.84 -1.18 -1.83; Zr 1.84 -1.18 1.83; Zr -1.84 -1.18 1.83; Zr -1.84 -1.18 -1.83; Zr 0.00 3.07 0.00"}, "the highest saddle, in r²SCAN": {"on a hop in which": "the guest moves 2.03 Å and an atom of Si moves 1.94 Å", "guest's nearest atoms' distances, Å": {"Si": [2.26, 2.37, 2.38, 2.48, 2.73], "Zr": [2.69, 2.72, 2.89]}, "guest's Bader charge, e": 0.81, "guest's Bader volume, Å³": 2.9, "guest's moment, μB": 0.0, "relaxation volume, Å³": 14.5, "atoms around the guest (x y z from it, Å)": "Si 0.85 0.65 1.98; Si 1.08 0.60 -2.02; Si -1.07 1.39 -1.61; Si 0.73 -2.36 -0.05; Zr -1.06 -1.59 1.89; Zr -1.06 -1.52 -2.00; Si 2.66 0.62 -0.03; Zr 0.82 2.78 -0.08; Si -2.87 0.58 1.77"}, "path": {"about": "Energies here are r²SCAN's with the quicker settings, over form A, which is the lowest with the final ones. These hops can be repeated without end, and each round advances the guest by 3.69 Å along [1 0 0] on average.", "forms": {"A": {"energy, eV": 0.0, "form": "The guest lies off the sites, 1.99 Å from the nearest."}, "B": {"energy, eV": 1.5, "form": "The guest is on a site of Si, 0.31 Å from its centre. An atom of Si lies off the sites, 2.27 Å from the guest."}}, "hops": [{"from": "A", "to": "B", "in which": "the guest moves 2.03 Å and an atom of Si moves 1.94 Å", "top, eV": 1.96}, {"from": "B", "to": "A", "in which": "the guest moves 2.03 Å and an atom of Si moves 1.94 Å", "top, eV": 1.96}]}, "run_times": ["r²SCAN relaxation of the perfect supercell, in our DFT code (120 atoms): 83 s on 16 vCPUs (AMD EPYC).", "r²SCAN single points at the full cutoff, on the fine mesh with a search for lower electronic states, and on the coarse mesh, in our DFT code, 6 runs (120 to 121 atoms): 26 to 36 s each on one H100.", "single points in PBEsol, RPBE, optB86b-vdW, in our DFT code, 2 runs (120 to 121 atoms): 9 to 28 s each on one H100.", "relaxations of a reference crystal or molecule in each functional, in our DFT code, 8 runs (2 to 8 atoms): 5 to 55 s each on 8 vCPUs (AMD EPYC).", "a search for forms and paths with the learned potential PET-MAD-S 1.6, which only proposes structures, 2 runs (121 atoms): 1,064 to 1,483 s each on 8 vCPUs (AMD EPYC, Intel Xeon).", "a stretch of the search for the lowest path, which is many r²SCAN relaxations and elastic bands, in our DFT code (121 atoms): 206 s on one H100."]}